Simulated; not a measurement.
{"material": "Fm-3m LuN(100) on P6₃/m AcBr₃(11-20)", "family": "junctions of semiconductors and insulators", "design": {"substrate": "AcBr3", "film": "LuN", "fit": 1}, "method": "One abrupt interface between two stoichiometric slabs in vacuum, at 0 K, with the film strained to the substrate. Indices are on the axes of each space group's standard setting. Each crystal was relaxed beforehand in r²SCAN+rVV10 in VASP. The learned potential PET-MAD ranked its faces and endings, and with D3 chose the arrangement, and but for magnetic metals and some other magnets set the film's thinning and inner displacements and each slab's far face, which DFT holds as they are. r²SCAN+rVV10 in our DFT code (PAW, 480 eV, dipole correction) relaxed up to 6 Å on each side of the interface, and the same atoms of each slab alone, for up to three pairs of endings. The values are those of the pair with the highest work of separation less the cost of its two cuts, which is the potential's less what the bare slabs gain in DFT. Band edges are those of the unstrained bulk crystals in HSE06, plus any spin–orbit shift from r²SCAN in VASP, lined up by the atoms' potentials in each slab's middle, and followed to the interface along any field there.", "check_against_measurements": {"summary": "The valence offsets were compared with published measurements on 103 pairs, whatever face was measured, and the conduction offsets on 40, many of them derived from measured gaps. They were 0.91 and 0.93 eV off (root mean square). Half of the valence offsets were within 0.38 eV, but 19 missed by over 1 eV, and the worst by 3.9 eV. Sorted afterwards, those with a face that is said to be made neutral by a partly filled plane, or with a warning of a field, did no better than predicting no change, and those with a gap of over 6 eV were about 1.2 eV off. The work and the dipole are unchecked. About a fifth of the library was added after this comparison: most of its magnets, ordered alloys and semimetals, every crystal of over 24 atoms, and those with Pr, Nd or a noble gas.", "properties": {"valence offset": {"bar": "missed, with a mean error in a change of 0.92 eV, against a bar of 0.35 and 1.76 for predicting no change", "least_change_taken_as_resolved": "0.95 eV"}, "conduction offset": {"bar": "missed, with a mean error in a change of 0.70 eV, against a bar of 0.35 and 1.42 for predicting no change", "least_change_taken_as_resolved": "0.95 eV"}}}, "known_limit": "Where our DFT code holds a lanthanide's 4f shell in the core, it uses pslibrary's PAW files with an added f projector. That projector was set by agreement with VASP, so a repeat in VASP isn't wholly independent.", "warnings": ["The 4f electrons of Lu are held in the core, as for a trivalent atom, by pslibrary's PAW files with an added f projector that was set by agreement with VASP.", "Nothing tests how far the two crystals would react in time, or whether this interface could be grown. Other faces, endings or oxygen contents can give very different values."], "caution": "Some of these results are doubtful; see the notes after them.", "substrate": {"formula": "AcBr3", "space_group": "P6_3/m", "lattice_lengths_A": [8.083, 8.083, 4.706], "face": "(11-20)", "cells_in_the_ending": 1, "outer_planes_before_relaxing": "Br, Br at 0.9 Å, Br at 1.3 Å, Ac₂ at 2.2 Å (the cut goes through a plane of Br₂, and leaves it partly filled, with Br)", "on_the_relaxed_bare_face": "each element's outermost atom lies at a depth of 0.0 Å for Br and 2.0 Å for Ac", "hse06_gap_eV": 4.93, "r2scan_rvv10_gap_without_spin_orbit_coupling_eV": 4.54, "spin_orbit_coupling_included": true, "bare_ionisation_energy_eV": 7.73, "bare_electron_affinity_eV": 2.8}, "film": {"formula": "LuN", "space_group": "Fm-3m", "lattice_lengths_A": [4.716, 4.716, 4.716], "face": "(100)", "cells_in_the_ending": 1, "outer_planes_before_relaxing": "LuN, LuN at 2.4 Å", "on_the_relaxed_bare_face": "each element's outermost atom lies at a depth of 0.0 Å for Lu and 0.0 Å for N", "note": "The lattice lengths are the unstrained crystal's, and the bare levels the strained film's.", "hse06_gap_eV": 1.06, "r2scan_rvv10_gap_without_spin_orbit_coupling_eV": 0.58, "spin_orbit_coupling_included": true, "bare_ionisation_energy_eV": 3.91, "bare_electron_affinity_eV": 2.85}, "fit": "6 cells of LuN(100) on 1 of AcBr₃(11-20), with [001] along [0001], in 65.9 Å² and 160 atoms; the film is strained by −0.2% and −1.0% in the plane and +0.4% along its normal", "values": {"valence_offset_eV": 4.04, "conduction_offset_eV": 0.17, "work_of_separation_J_per_m2": 0.25, "shortest_distance_across_A": 2.88, "interface_dipole_eV": 0.21, "alignment": "staggered (type II), with the lower conduction edge in AcBr₃ and the higher valence edge in LuN"}, "standard_errors": {}, "definitions": {"valence_offset_eV": "The film's valence edge less the substrate's.", "conduction_offset_eV": "The film's conduction edge less the substrate's.", "work_of_separation_J_per_m2": "The energy to part the interface into two relaxed slabs, with the film still strained.", "shortest_distance_across_A": "The shortest distance between an atom of the substrate and one of the film.", "interface_dipole_eV": "How far joining raises the film's levels against the substrate's, from where a common vacuum level puts them."}, "search": ["the learned potential PET-MAD, with D3's dispersion, relaxed 32 placings, and has a work of separation of 0.57 J/m² for this one", "AcBr₃ ends, before relaxing and in one cell of its face, in Br, Br at 0.9 Å, Br at 1.3 Å, Ac₂ at 2.2 Å (the cut goes through a plane of Br₂, and leaves it partly filled, with Br)", "LuN ends, before relaxing and in one cell of its face, in LuN, LuN at 2.4 Å"], "other_endings": [], "bonding": "shortest distance across 2.88 Å (Lu–Br, the film's atom first); contacts within 1.17 times their covalent radii and 0.7 Å of both atoms' shortest: Lu–Br 4.6 per nm² at 2.88–3.42 Å, Lu–Ac 1.5 per nm² at 4.58 Å", "structure": {"cell_A": [[4.706, 0.0, 0.0], [0.0, 14.0, 0.0], [0.0, 0.0, 57.6]], "symbols": "Br Br Br Ac Ac Br Br Br Br Br Br Ac Ac Br Br Br Br Br Br Ac Ac Br Br Br Br Br Br Ac Ac Br Br Br Br Br Br Ac Ac Br Br Br Lu N Lu N Lu N Lu N Lu N Lu N Lu N Lu N Lu N Lu N Lu N Lu N Lu N Lu N Lu N Lu N Lu N Lu N Lu N Lu N Lu N Lu N Lu N Lu N Lu N Lu N Lu N Lu N Lu N Lu N Lu N Lu N Lu N Lu N Lu N Lu N Lu N Lu N Lu N Lu N Lu N Lu N Lu N Lu N Lu N Lu N Lu N Lu N Lu N Lu N Lu N Lu N Lu N Lu N Lu N Lu N Lu N Lu N Lu N Lu N", "substrate_atoms": 40, "positions_from_the_learned_potential_A": [[1.18, 11.72, 6.86], [3.53, 0.61, 7.59], [3.53, 4.12, 7.95], [1.17, 2.32, 9.04], [3.53, 11.74, 8.96], [1.18, 9.63, 9.71], [1.18, 13.39, 10.34], [1.18, 4.97, 10.78], [3.53, 1.98, 11.15], [3.53, 7.62, 11.6], [3.53, 11.34, 12.12], [1.18, 9.33, 12.91], [3.53, 4.67, 12.91], [1.18, 2.68, 13.76], [1.18, 6.4, 14.21], [1.18, 11.93, 14.8], [3.53, 9.08, 15.06], [3.53, 0.6, 15.65], [3.53, 4.32, 16.1], [1.18, 2.33, 16.95], [3.53, 11.67, 16.95], [1.18, 9.68, 17.8], [1.18, 13.4, 18.25], [1.18, 4.92, 18.84], [3.53, 2.08, 19.1], [3.53, 7.6, 19.7], [3.53, 11.33, 20.14], [1.18, 9.33, 20.99], [3.53, 4.67, 20.99], [1.18, 2.57, 21.67], [1.18, 6.37, 22.31], [1.19, 11.84, 23.06], [3.54, 9.01, 23.24], [3.54, 0.38, 23.6], [3.54, 4.29, 24.11], [1.18, 2.16, 24.69], [3.54, 11.53, 25.1], [1.18, 9.77, 26.41], [1.19, 13.4, 26.47], [3.54, 2.28, 26.76], [1.08, 2.37, 50.74], [3.44, 2.37, 50.73], [3.44, 2.37, 48.43], [1.08, 2.37, 48.45], [1.08, 2.37, 46.08], [1.08, 4.7, 46.08], [3.43, 2.37, 43.71], [1.08, 2.37, 43.71], [1.08, 2.37, 41.35], [3.43, 2.37, 41.35], [3.43, 2.37, 38.98], [1.08, 2.37, 38.98], [1.08, 2.37, 36.61], [3.43, 2.37, 36.61], [3.43, 2.37, 34.24], [1.08, 2.37, 34.24], [1.08, 2.36, 31.89], [3.44, 2.37, 31.9], [3.43, 2.36, 29.57], [1.09, 2.36, 29.63], [1.08, 7.04, 50.74], [3.44, 7.04, 50.73], [3.44, 7.04, 48.43], [1.08, 7.04, 48.45], [1.08, 7.04, 46.08], [1.08, 9.37, 46.08], [3.43, 7.04, 43.71], [1.08, 7.04, 43.71], [1.08, 7.04, 41.35], [3.43, 7.04, 41.35], [3.43, 7.04, 38.98], [1.08, 7.04, 38.98], [1.08, 7.04, 36.61], [3.43, 7.04, 36.61], [3.43, 7.04, 34.24], [1.08, 7.04, 34.24], [1.08, 7.05, 31.88], [3.43, 7.04, 31.87], [3.43, 7.03, 29.58], [1.08, 7.04, 29.59], [3.43, 4.7, 50.74], [1.08, 4.71, 50.73], [1.08, 4.7, 48.43], [3.43, 4.71, 48.45], [3.43, 4.7, 46.08], [3.43, 7.04, 46.08], [1.08, 4.7, 43.71], [3.43, 4.7, 43.71], [3.43, 4.7, 41.35], [1.08, 4.7, 41.35], [1.08, 4.7, 38.98], [3.43, 4.7, 38.98], [3.43, 4.7, 36.61], [1.08, 4.7, 36.61], [1.08, 4.7, 34.24], [3.43, 4.7, 34.24], [3.43, 4.7, 31.89], [1.08, 4.71, 31.88], [1.08, 4.69, 29.59], [3.44, 4.71, 29.62], [1.08, 11.7, 50.74], [3.44, 11.71, 50.73], [3.44, 11.7, 48.43], [1.08, 11.71, 48.45], [1.08, 11.7, 46.08], [1.08, 0.04, 46.08], [3.43, 11.7, 43.71], [1.08, 11.7, 43.71], [1.08, 11.7, 41.35], [3.43, 11.7, 41.35], [3.43, 11.7, 38.98], [1.08, 11.7, 38.98], [1.08, 11.7, 36.61], [3.43, 11.7, 36.61], [3.43, 11.7, 34.24], [1.08, 11.7, 34.24], [1.08, 11.7, 31.89], [3.43, 11.7, 31.87], [3.43, 11.71, 29.6], [1.08, 11.71, 29.63], [3.43, 9.37, 50.74], [1.08, 9.37, 50.73], [1.08, 9.37, 48.43], [3.43, 9.37, 48.45], [3.43, 9.37, 46.08], [3.43, 11.7, 46.08], [1.08, 9.37, 43.71], [3.43, 9.37, 43.71], [3.43, 9.37, 41.35], [1.08, 9.37, 41.35], [1.08, 9.37, 38.98], [3.43, 9.37, 38.98], [3.43, 9.37, 36.61], [1.08, 9.37, 36.61], [1.08, 9.37, 34.24], [3.43, 9.37, 34.24], [3.43, 9.37, 31.87], [1.08, 9.37, 31.88], [1.08, 9.38, 29.5], [3.44, 9.38, 29.58], [3.43, 0.04, 50.74], [1.08, 0.04, 50.73], [1.08, 0.04, 48.43], [3.43, 0.04, 48.45], [3.43, 0.04, 46.08], [3.43, 2.37, 46.08], [1.08, 0.04, 43.71], [3.43, 0.04, 43.71], [3.43, 0.04, 41.35], [1.08, 0.04, 41.35], [1.08, 0.04, 38.98], [3.43, 0.04, 38.98], [3.43, 0.04, 36.61], [1.08, 0.04, 36.61], [1.08, 0.04, 34.24], [3.43, 0.04, 34.24], [3.43, 0.04, 31.89], [1.08, 0.04, 31.88], [1.08, 0.03, 29.54], [3.44, 0.02, 29.63]], "relaxed_positions_A": [[1.18, 11.72, 6.86], [3.53, 0.61, 7.59], [3.53, 4.12, 7.95], [1.17, 2.32, 9.04], [3.53, 11.74, 8.96], [1.18, 9.63, 9.71], [1.18, 13.39, 10.34], [1.18, 4.97, 10.78], [3.53, 1.98, 11.15], [3.53, 7.62, 11.6], [3.53, 11.34, 12.12], [1.18, 9.33, 12.91], [3.53, 4.67, 12.91], [1.18, 2.68, 13.76], [1.18, 6.4, 14.21], [1.18, 11.93, 14.8], [3.53, 9.08, 15.06], [3.53, 0.6, 15.65], [3.53, 4.32, 16.1], [1.18, 2.33, 16.95], [3.53, 11.67, 16.95], [1.18, 9.68, 17.8], [1.18, 13.4, 18.25], [1.18, 4.92, 18.84], [3.53, 2.08, 19.1], [3.53, 7.6, 19.7], [3.53, 11.33, 20.14], [1.18, 9.33, 20.99], [3.53, 4.67, 20.99], [1.18, 2.63, 21.76], [1.18, 6.39, 22.26], [1.17, 11.81, 22.98], [3.53, 9.02, 23.18], [3.53, 0.42, 23.61], [3.53, 4.32, 24.1], [1.17, 2.17, 24.84], [3.53, 11.52, 25.13], [1.17, 9.76, 26.22], [1.17, 13.39, 26.39], [3.52, 2.28, 26.79], [1.07, 2.37, 50.82], [3.43, 2.37, 50.82], [3.43, 2.37, 48.51], [1.07, 2.37, 48.53], [1.07, 2.37, 46.17], [1.07, 4.7, 46.17], [3.43, 2.37, 43.8], [1.07, 2.37, 43.8], [1.07, 2.37, 41.43], [3.43, 2.37, 41.43], [3.43, 2.37, 39.06], [1.07, 2.37, 39.06], [1.07, 2.37, 36.7], [3.43, 2.37, 36.7], [3.43, 2.37, 34.33], [1.07, 2.37, 34.33], [1.07, 2.36, 31.97], [3.43, 2.37, 31.97], [3.42, 2.37, 29.67], [1.08, 2.37, 29.7], [1.07, 7.04, 50.82], [3.43, 7.04, 50.82], [3.43, 7.04, 48.51], [1.07, 7.04, 48.53], [1.07, 7.04, 46.17], [1.07, 9.37, 46.17], [3.43, 7.04, 43.8], [1.07, 7.04, 43.8], [1.07, 7.04, 41.43], [3.43, 7.04, 41.43], [3.43, 7.04, 39.06], [1.07, 7.04, 39.06], [1.07, 7.04, 36.7], [3.43, 7.04, 36.7], [3.43, 7.04, 34.33], [1.07, 7.04, 34.33], [1.07, 7.05, 31.96], [3.43, 7.04, 31.95], [3.43, 7.03, 29.66], [1.07, 7.04, 29.68], [3.43, 4.7, 50.82], [1.07, 4.7, 50.82], [1.07, 4.7, 48.51], [3.43, 4.7, 48.53], [3.43, 4.7, 46.17], [3.43, 7.04, 46.17], [1.07, 4.7, 43.8], [3.43, 4.7, 43.8], [3.43, 4.7, 41.43], [1.07, 4.7, 41.43], [1.07, 4.7, 39.06], [3.43, 4.7, 39.06], [3.43, 4.7, 36.7], [1.07, 4.7, 36.7], [1.07, 4.7, 34.33], [3.43, 4.7, 34.33], [3.43, 4.7, 31.97], [1.07, 4.7, 31.96], [1.07, 4.7, 29.68], [3.43, 4.71, 29.7], [1.07, 11.7, 50.82], [3.43, 11.7, 50.82], [3.43, 11.7, 48.51], [1.07, 11.7, 48.53], [1.07, 11.7, 46.17], [1.07, 0.04, 46.17], [3.43, 11.7, 43.8], [1.07, 11.7, 43.8], [1.07, 11.7, 41.43], [3.43, 11.7, 41.43], [3.43, 11.7, 39.06], [1.07, 11.7, 39.06], [1.07, 11.7, 36.7], [3.43, 11.7, 36.7], [3.43, 11.7, 34.33], [1.07, 11.7, 34.33], [1.07, 11.7, 31.98], [3.43, 11.7, 31.96], [3.43, 11.71, 29.71], [1.07, 11.7, 29.7], [3.43, 9.37, 50.82], [1.07, 9.37, 50.82], [1.07, 9.37, 48.51], [3.43, 9.37, 48.53], [3.43, 9.37, 46.17], [3.43, 11.7, 46.17], [1.07, 9.37, 43.8], [3.43, 9.37, 43.8], [3.43, 9.37, 41.43], [1.07, 9.37, 41.43], [1.07, 9.37, 39.06], [3.43, 9.37, 39.06], [3.43, 9.37, 36.7], [1.07, 9.37, 36.7], [1.07, 9.37, 34.33], [3.43, 9.37, 34.33], [3.43, 9.36, 31.96], [1.07, 9.37, 31.95], [1.07, 9.38, 29.62], [3.43, 9.38, 29.67], [3.43, 0.04, 50.82], [1.07, 0.04, 50.82], [1.07, 0.03, 48.51], [3.43, 0.04, 48.53], [3.43, 0.04, 46.17], [3.43, 2.37, 46.17], [1.07, 0.04, 43.8], [3.43, 0.04, 43.8], [3.43, 0.04, 41.43], [1.07, 0.04, 41.43], [1.07, 0.04, 39.06], [3.43, 0.04, 39.06], [3.43, 0.04, 36.7], [1.07, 0.04, 36.7], [1.07, 0.04, 34.33], [3.43, 0.04, 34.33], [3.43, 0.04, 31.98], [1.07, 0.04, 31.96], [1.07, 0.03, 29.65], [3.43, 0.02, 29.7]], "largest_force_eV_per_A": 0.026}, "notes_on_the_results": {"warnings": ["AcBr₃'s bare levels, and so the dipole, are those of its partly filled plane, and may be far from a real surface's. So may the line-up, where the crystals hardly bond."]}, "run_times": ["structure search with the learned potential PET-MAD and D3 (160 atoms): 183 s on 16 vCPUs (AMD EPYC).", "r²SCAN+rVV10 potentials and edges of a bulk crystal in our DFT code, 2 runs (2 to 8 atoms): 7 s each on 16 vCPUs (AMD EPYC, Intel Xeon).", "HSE06 band edges of a bulk crystal in our DFT code, 2 runs (2 to 8 atoms): 9 to 58 s each on 16 vCPUs (AMD EPYC).", "r²SCAN+rVV10 relaxation of a slab in our DFT code, 4 runs (40 to 160 atoms): 180 to 6,813 s each on 16 vCPUs (AMD EPYC).", "r²SCAN+rVV10 single point of a slab in our DFT code (160 atoms): 1,942 s on 60 vCPUs (AMD EPYC).", "r²SCAN+rVV10 single point of a slab in our DFT code, 2 runs (40 to 120 atoms): 61 to 302 s each on 16 vCPUs (AMD EPYC).", "r²SCAN+rVV10 single point of a slab in our DFT code, with no result as it stopped with an error, 2 runs: 3 s each on 16 vCPUs (AMD EPYC)."]}